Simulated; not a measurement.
{"formula": "BeSiO3", "space_group": "Ibam", "property": "orbital make-up of the electronic states", "method": {"name": "r²SCAN, with Löwdin's projections of the states", "program": "our DFT code", "known_error": "In our tests on 61 crystals, our DFT code and VASP agreed within 0.05 eV on a centre and 1 point on a share nine times in ten, but another choice of orbitals often changes a share by 10 to 60% of itself, and typically moves a centre by 0.1 eV, or by 0.3 for an early metal's d and 0.7 for a metal's p."}, "notes": ["Our DFT code projects the states on free atoms' orbitals, made orthogonal by Löwdin's method, and our own script averages over energy, so counts and shares are approximate.", "A shell's centre is the mean energy of the middle 80% of its filled states, over all its element's atoms, and its marks are the means around their 10% and 90% points. Its count includes its share of the bonds, so a formally empty shell has one too.", "What a shell has below the lowest energy that is counted, as in the 2s bands of N, O and F, is left out, so its count can be short.", "Energies are from the valence-band top, and states are counted down to −12 eV. A shell may have gaps between its marks, so its centre is a mean and needn't be a level. Weight in a distant band can pull a mark far out, and the centre too.", "The shares of the highest filled and the lowest empty state are means over any states that are degenerate with them. Those within 0.3 eV can differ, since a flatter band nearby can outweigh that state.", "The remaining notes are on the crystal's structure and ground state.", "The gap in r²SCAN is typically 20 to 30% too narrow, by our tests."], "caution": "Some of these results are doubtful; see the notes after them.", "structure": {"cell": {"a": 4.626, "b": 10.485, "c": 8.676}, "sites": [["Be", "4a", 0, 0, 0.25], ["Be", "4b", 0.5, 0, 0.25], ["Si", "8j", 0.1917, 0.1615, 0], ["O", "8j", 0.1464, 0.7983, 0], ["O", "16k", 0.2499, 0.4221, 0.3464]], "relaxed_in": "r²SCAN", "starting_structure": "a guess, made by putting other elements into another crystal's structure, and relaxing or resizing it with learned potentials"}, "values": {"filled_shells": {"Si 3p": {"electrons_per_atom": 0.9, "centre_eV": -4.68, "lower_mark_eV": -6.6, "upper_mark_eV": -2.3}, "O 2p": {"electrons_per_atom": 5.1, "centre_eV": -2.94, "lower_mark_eV": -6.5, "upper_mark_eV": -0.9}}, "shares_within_0.3_eV_of_the_valence_band_top_percent": {"O 2p": 98, "the rest": 1}, "shares_within_0.3_eV_of_the_conduction_band_bottom_percent": {"Si 3p": 3, "O 2p": 2, "the rest": 95}, "shares_of_the_highest_filled_state_percent": {"O 2p": 99, "the rest": 1}, "shares_of_the_lowest_empty_state_percent": {"Si 3p": 1, "O 2p": 1, "the rest": 99}}, "ground_state": {"method": "r²SCAN", "program": "our DFT code", "energy_above_hull_meV_per_atom": 28, "magnetic_order": "none"}, "notes_on_the_results": {"notes": ["The rest of the states lies in shells that aren't named, such as most elements' outer s, or in no orbital, as between the atoms. At the conduction-band bottom it is so large that the named shells are a poor description.", "The remaining notes are on the crystal's structure and ground state.", "The crystal's relaxation began in space group C2/c with 20 atoms in the primitive cell, and ended within 0.03 Å of the higher symmetry of space group Ibam."]}, "run_times": {"this_property": ["Our DFT code, r²SCAN single point with density of states (20 atoms, 96 k-points, 1,134-point k-mesh for the density of states): 14 s on 16 vCPUs (AMD EPYC)."]}}